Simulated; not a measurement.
{"subject": "Segregation of Zn to the Σ3 (111)[1-10] symmetric tilt boundary of Cu (fcc)", "series": ["Guests at the Σ3 (111)[1-10] symmetric tilt boundary of Cu (fcc), in which the guest changes", "Zn at the grain boundaries of Cu (fcc), in which the boundary changes", "Zn at the Σ3 (111)[1-10] symmetric tilt boundary of fcc metals, in which the host changes"], "method": "Plane-wave PAW r²SCAN, at a cutoff of 450 eV, with no spin–orbit coupling, zero-point energy or entropy. The periodic cell has 144 sites and one guest for every 0.66 nm² of the boundary, 8.8 Å from its images. Its size is fixed, and its second boundary, whose atoms are held, is 12.4 Å away. The learned potential PET-MAD proposed forms at the boundary from 15 starts. r²SCAN relaxed 2 of those forms, mostly the likeliest to be lowest. The perfect crystal, in a cell of 108 sites, was searched likewise. The starts had the guest both on sites and in holes, and an atom that it replaces goes to the perfect crystal. A guest beside a vacancy wasn't tried, and a large one may lie lower there. Relaxations ran to 0.015 eV/Å, looser than the program's default, on 6 k-points with a Gaussian smearing of 0.25 eV. Each energy is a single point on 35 k-points, at a smearing of 0.15 eV, with a search for lower electronic states, extrapolated to no smearing. In those the program solves a few k-points and interpolates to the rest, which isn't its default, and the search's trials take a coarser mesh. The other cells' meshes are about as dense. The other methods are such single points on r²SCAN's lowest structures, scaled to their own volume of Cu: PBEsol (360 eV, lengths × 0.9964) and RPBE (360 eV, lengths × 1.0269). Neighbours are an element's atoms up to 1.25 times as far as its nearest. A segregation energy is a form's energy less that of the guest's lowest form in the perfect crystal, so a negative one means that the boundary binds it. Whether the guest would dissolve or precipitate isn't tested.", "known_errors": "In our tests on 14 cases in metals, twice the area moved the lowest segregation energy by 0.04 eV on average (6% of the mean size, and at most 0.20 eV), and the change in the work of separation by 0.05 eV on average (5% of the mean size, and at most 0.39 eV). Harder searches on other potentials found a form over 0.05 eV lower, in the bulk or at the boundary, in none of 40 random cases, and on the faces in 1 of 40.", "lab_check": "This sort missed its lab check, of segregation energies in metals. Differences between guests' enthalpies in one metal were off by 0.43 eV, or 139% of their measured size. The median of three of our higher-energy boundaries stood for a polycrystal. Ours is the lowest site's energy at 0 K, while a measurement is made hot, and averages over many sites.", "clean_boundary": {"method": "r²SCAN", "crystal": "fcc", "sigma": 3, "disorientation_deg": 60.0, "energy_J_m2": 0.024, "excess_volume_A": -0.0, "work_of_separation_J_m2": 3.15, "roomiest_hole_radius_A": 1.79, "roomiest_hole_radius_in_the_bulk_A": 1.79, "repeat_in_coincidence_cells": 1, "found_by": "A search of 3,379 trials on interatomic potentials, ranked by the learned PET-MAD, varied the grains' slide, the boundary's number of atoms and its repeat, at the crystal's composition. r²SCAN relaxed the lowest candidates, and this is the lowest of those that ended soundly, or the simplest that ties with it."}, "in_the_perfect_crystal": [{"form": "in place of Cu", "r²SCAN": {"site_without_the_guest": {"neighbours": "12 Cu at a mean 2.53 Å", "Voronoi_volume_A3": 11.4}, "guest_to_neighbours_A": {"Cu": [2.54, 2.54, 2.54, 2.54, 2.54, 2.54, 2.54, 2.54, 2.54, 2.54, 2.54, 2.54]}, "guest_Voronoi_volume_A3": 11.6, "largest_move_of_the_host_A": 0.02, "guest_Bader_charge_e": 0.24}}], "at_the_boundary": [{"form": "in place of Cu, on the plane", "such_places_per_nm2": 18.06, "r²SCAN": {"site_without_the_guest": {"neighbours": "12 Cu at a mean 2.53 Å", "Voronoi_volume_A3": 11.4}, "guest_to_neighbours_A": {"Cu": [2.54, 2.54, 2.54, 2.54, 2.54, 2.54, 2.54, 2.54, 2.55, 2.55, 2.55, 2.55]}, "guest_Voronoi_volume_A3": 11.6, "largest_move_of_the_host_A": 0.05, "guest_Bader_charge_e": 0.24, "segregation_energy_eV": 0.0}}, {"form": "in place of Cu, 2.1 Å from the plane", "such_places_per_nm2": 36.13, "r²SCAN": {"site_without_the_guest": {"neighbours": "12 Cu at a mean 2.53 Å", "Voronoi_volume_A3": 11.4}, "guest_to_neighbours_A": {"Cu": [2.54, 2.54, 2.54, 2.54, 2.54, 2.54, 2.54, 2.54, 2.55, 2.55, 2.55, 2.55]}, "guest_Voronoi_volume_A3": 11.6, "largest_move_of_the_host_A": 0.05, "guest_Bader_charge_e": 0.24, "segregation_energy_eV": 0.01}}], "lowest_form": {"segregation_energy_eV": {"r²SCAN": 0.0, "PBEsol": -0.01, "RPBE": 0.0}, "agreement": "In r²SCAN, PBEsol and RPBE the value is within 0.05 eV of zero."}, "cohesion": {"method": "The cell is parted at the weakest cut that was found for the clean boundary (others may be as weak) by 13 Å of vacuum, with a dipole correction, and relaxed. The change in the work of separation is the guest's energy on the faces less that in its lowest form at the boundary (Rice and Wang's measure), so a positive one strengthens it and a negative one embrittles it. This is ideal brittle parting, with no plasticity, and it matters only as far as the guest gathers there. r²SCAN relaxed 2 of the potential's forms on the faces.", "lab_check": "This sort passed its lab check, of the sign of a guest's effect on cohesion in metals. Most of those measurements are loose, and the size of the change is unchecked.", "with_the_guest_in_its_lowest_form_on_or_just_under_either_face": {"form": "in place of Cu, 0.2 Å beyond the outermost plane of a face", "r²SCAN": {"site_without_the_guest": {"neighbours": "9 Cu at a mean 2.52 Å"}, "guest_to_neighbours_A": {"Cu": [2.54, 2.54, 2.54, 2.54, 2.54, 2.54, 2.63, 2.63, 2.63]}, "largest_move_of_the_host_A": 0.02, "guest_Bader_charge_e": 0.19, "change_in_work_function_eV": -0.01, "segregation_energy_eV": -0.25}, "change_in_work_of_separation_eV_per_guest": {"r²SCAN": -0.25, "PBEsol": -0.25, "RPBE": -0.21}, "at_this_coverage": {"r²SCAN": {"J_m2": -0.06, "percent_of_the_clean_work": -1.9}}, "agreement": "The methods agree on the sign. In r²SCAN, PBEsol and RPBE it lowers the work of separation of the boundary. They span 0.04 eV, or 16% of the largest."}, "with_the_guest_left_where_that_cut_finds_it": "the same form"}, "structure": {"about": "The lowest form at the boundary, relaxed in r²SCAN, in Å, from the guest outwards. The boundary is normal to z.", "cell": [[7.585, -4.379, 0.0], [7.585, 4.379, 0.0], [0.0, 0.0, 24.772]], "atoms": "Zn 0.00 0.00 0.00; Cu 1.27 -2.20 0.00; Cu 2.54 0.00 0.00; Cu 1.27 2.20 0.00; Cu -1.27 -2.20 0.00; Cu -1.27 2.20 0.00; Cu -2.54 0.00 0.00; Cu -1.27 0.73 2.08; Cu -1.27 0.73 -2.08; Cu 0.01 -1.47 -2.08; Cu 1.28 0.73 -2.08; Cu 1.28 0.73 2.08; Cu 0.01 -1.47 2.08; Cu 0.01 2.92 2.07; Cu -2.52 -1.46 2.07; Cu -2.52 -1.46 -2.07; Cu 0.01 2.92 -2.07; Cu 2.53 -1.46 -2.07; Cu 2.53 -1.46 2.07; Cu 0.00 -4.38 0.00; Cu 3.79 2.19 0.00; Cu -3.79 2.19 0.00; Cu -3.79 0.73 2.07; Cu -2.53 2.92 2.07; Cu -3.79 0.73 -2.07; Cu -2.53 2.92 -2.07; Cu -1.25 -0.74 -4.14; Cu 0.01 1.45 4.14; Cu 0.01 1.45 -4.14; Cu -1.25 -0.74 4.14; Cu 3.80 0.73 -2.07; Cu 3.80 0.73 2.07; Cu 1.27 -0.74 -4.14; Cu 1.28 -0.74 4.14; Cu 5.06 0.00 0.00; Cu -5.06 0.00 0.00; Cu -2.52 1.45 4.14; Cu -2.52 1.46 -4.14; Cu 0.01 -2.93 -4.14; Cu 2.54 1.46 -4.14; Cu 2.54 1.46 4.14; Cu 0.01 -2.93 4.14; Cu -5.05 -1.46 2.07; Cu -5.05 -1.46 -2.07; Cu -1.25 3.64 4.13; Cu -3.78 -0.74 4.13; Cu -1.25 3.64 -4.13; Cu -3.78 -0.73 -4.13; Cu 1.28 3.64 4.13; Cu -2.52 -2.93 -4.13; Cu -2.52 -2.93 4.13; Cu 1.28 3.64 -4.13; Cu 3.80 -0.73 -4.13; Cu 3.80 -0.74 4.13; Cu 0.02 -0.01 6.20; Cu 0.01 -0.01 -6.20; Cu -5.05 1.45 4.13; Cu -5.05 1.45 -4.13; Cu -6.31 0.72 2.07; Cu -6.32 0.72 -2.07; Cu -1.25 2.18 6.20; Cu -2.51 -0.01 6.20; Cu -2.51 -0.01 -6.20; Cu -1.25 2.18 -6.20; Cu -1.25 -2.20 -6.20; Cu 1.28 2.18 6.20; Cu 1.28 2.18 -6.20; Cu -1.25 -2.20 6.20; Cu 6.33 0.72 -2.07; Cu 6.33 0.72 2.07; Cu 2.54 -0.01 6.20; Cu 1.28 -2.20 6.20; Cu 1.28 -2.20 -6.20; Cu 2.54 -0.01 -6.20; Cu -3.78 2.18 6.20; Cu -3.78 2.18 -6.20; Cu 0.02 4.37 -6.20; Cu 0.01 4.37 6.20; Cu -3.78 -2.20 -6.20; Cu -3.78 -2.20 6.20; Cu -5.04 -0.01 -6.20; Cu -5.04 -0.01 6.20; Cu 5.07 -0.01 6.20; Cu 5.07 -0.01 -6.20; Cu -1.25 0.72 8.26; Cu -1.24 0.72 -8.26; Cu 1.28 0.72 8.26; Cu 0.02 -1.47 8.26; Cu 1.28 0.72 -8.26; Cu 0.02 -1.47 -8.26; Cu 0.02 2.91 -8.26; Cu 0.02 2.91 8.26; Cu -2.51 -1.47 -8.26; Cu -2.51 -1.47 8.26; Cu 2.55 -1.47 8.26; Cu 2.55 -1.47 -8.26; Cu -2.51 2.91 -8.26; Cu -3.77 0.72 -8.26; Cu -2.51 2.91 8.26; Cu -3.77 0.72 8.26; Cu 2.55 2.91 8.26; Cu 2.55 2.91 -8.26; Cu 3.81 0.72 8.26; Cu 3.81 0.72 -8.26; Cu -6.30 0.72 -8.26; Cu -6.30 0.72 8.26; Cu 0.02 1.45 10.32; Cu -1.24 -0.74 10.32; Cu 0.03 1.44 -10.32; Cu -1.24 -0.74 -10.32; Cu 1.29 -0.74 10.32; Cu 1.29 -0.74 -10.32; Cu 6.34 0.72 8.26; Cu 6.34 0.72 -8.26; Cu -2.50 1.45 10.32; Cu -2.50 1.44 -10.32; Cu 0.02 -2.93 10.32; Cu 2.55 1.45 10.32; Cu 0.03 -2.93 -10.32; Cu 2.55 1.45 -10.32; Cu -1.24 3.63 10.32; Cu -3.77 -0.74 -10.32; Cu -3.77 -0.74 10.32; Cu -1.24 3.63 -10.32; Cu 1.29 3.63 10.32; Cu 1.29 3.63 -10.32; Cu 3.82 -0.74 10.32; Cu 3.82 -0.74 -10.32; Cu -5.03 1.44 -10.32; Cu -5.03 1.45 10.32; Cu 5.08 1.45 10.32; Cu 5.08 1.44 -10.32; Cu 0.03 -0.02 12.39; Cu -1.23 2.17 12.39; Cu -2.50 -0.02 12.39; Cu 1.30 2.17 12.39; Cu -1.23 -2.21 12.39; Cu 1.30 -2.21 12.39; Cu 2.56 -0.02 12.39; Cu -3.76 2.17 12.39; Cu -3.76 -2.21 12.39; Cu 0.03 4.36 12.39; Cu -5.02 -0.02 12.39; Cu 5.09 -0.02 12.39"}, "run_times": ["relaxations with the learned potential PET-MAD, which propose the guest's sites, 3 runs (108 to 144 atoms): 120 to 167 s each on 16 vCPUs (AMD EPYC, Intel Xeon).", "r²SCAN relaxation, 8 runs (108 to 144 atoms): 78 to 363 s each on 8 vCPUs (AMD EPYC, Intel Xeon).", "r²SCAN single point, with a search for lower electronic states, in the DFT code, 5 runs (108 to 144 atoms): 354 to 921 s each on 16 vCPUs (AMD EPYC).", "r²SCAN single point, with a search for lower electronic states, in the DFT code, 2 runs (108 to 144 atoms): 32 to 76 s each on one H200.", "PBEsol stresses of the perfect crystal, for its lattice, in the DFT code (1 atoms): 4 s on 16 vCPUs (AMD EPYC).", "PBEsol single point, with a search for lower electronic states, in the DFT code, 2 runs (108 atoms): 319 to 584 s each on 8 vCPUs (AMD EPYC).", "RPBE stresses of the perfect crystal, for its lattice, in the DFT code (1 atoms): 5 s on 16 vCPUs (AMD EPYC).", "RPBE single point, with a search for lower electronic states, in the DFT code, 2 runs (108 atoms): 466 to 612 s each on 8 vCPUs (AMD EPYC).", "PBEsol single point, with a search for lower electronic states, in the DFT code (144 atoms): 25 s on one H100.", "PBEsol single point, with a search for lower electronic states, in the DFT code (144 atoms): 351 s on 16 vCPUs (AMD EPYC).", "RPBE single point, with a search for lower electronic states, in the DFT code, 2 runs (144 atoms): 23 to 42 s each on one H200.", "RPBE single point, with a search for lower electronic states, in the DFT code (144 atoms): 362 s on 16 vCPUs (AMD EPYC).", "r²SCAN relaxation, 3 runs (144 atoms): 144 to 455 s each on 16 vCPUs (AMD EPYC, Intel Xeon).", "r²SCAN relaxation (144 atoms): 16 s on one H200.", "PBEsol single point, with a search for lower electronic states, in the DFT code, 2 runs (144 atoms): 35 to 38 s each on one H200.", "RPBE single point, with a search for lower electronic states, in the DFT code (144 atoms): 34 s on one H100."]}